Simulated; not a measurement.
{"step": "CNH* → NH* + C*", "face": "Ru(10-11)", "method": "r²SCAN+rVV10 single points in two plane-wave PAW programs, our DFT code and VASP 6.6.1 (at 600 eV, mostly on its GW or hard potentials, with real-space projectors and from a rough start in RPBE), on a saddle and the minima on its two sides, as rev-vdW-DF2 made them from a learned potential's path. They share the slab of 56 atoms, the k-mesh and the smearing. Both values are without spin, so that they can be compared. rev-vdW-DF2 found no moment at the saddle, though r²SCAN may have a lower, magnetic state. The minima needn't be the lowest states of the reactants and products, and a star marks what is adsorbed. This tests the programs, and says nothing of the functional's own error.", "bonded": {"before": "C to 4 Ru; N to 2 Ru", "top": "C to 4 Ru; N to 3 Ru", "after": "C to 5 Ru; N to 3 Ru"}, "top_above_the_minimum_before_it_eV": {"our DFT code": 0.637, "VASP": 0.634, "difference": "0.003 eV, 0.5% of their mean size"}, "top_above_the_minimum_after_it_eV": {"our DFT code": 1.016, "VASP": 1.016, "difference": "0.000 eV, 0.0% of their mean size"}, "run_times": ["r²SCAN+rVV10 single point on a slab in our DFT code, with a search for lower electronic states, 3 runs (59 atoms): 117 to 248 s each on 16 vCPUs (AMD EPYC, Intel Xeon)."]}